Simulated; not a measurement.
{"series": "Pairs of Al on a site of In with a defect on a site of In in bixbyite In2O3, at the charge +3", "what_changes": "the partner", "about": "These values are gathered from the members' own records, and the series may have further members that aren't given here. A pair of members is compared in the methods that have both. The methods disagree on it if two put it in opposite orders, each by more than any stated margin, and it's otherwise too close to tell if one is within that margin. Signs are counted likewise. A percentage is null where the mean size is within the margin. Agreement between methods doesn't show that they're right.", "quantities": [{"quantity": "the relaxation volume with the Fermi level tied to the conduction band's edge, in Å³", "methods_and_checks": ["Plane-wave PAW DFT, from supercells' stresses, with each method on its own lattice. Against measurements, and as a share of their mean size, HSE06 missed the volumes of 12 dopants in Si, Ge, GaAs and diamond by 20% on average, the pressure shifts of 16 levels in Si, Ge, GaAs and InP by 19%, and the traceless dipoles of 6 defects in Si and diamond by 26%, with every clear sign right. Most of those levels' shifts are largely the band's own. No other host was checked, and so no oxide or nitride."], "members": [{"member": "Mo on a site of In", "note": "This volume probably depends on the supercell.", "HSE06": 8.5, "DD-r²SCAN": 7.6, "r²SCAN": 6.6}, {"member": "W on a site of In", "note": "This volume probably depends on the supercell.", "HSE06": 7.7, "DD-r²SCAN": 7.1, "r²SCAN": 6.2}], "agreement": {"margin": 0.7, "all methods": {"on_each_member's_sign": {"agree": 2, "disagree": 0}, "on_each_pair's_order": {"agree": 0, "disagree": 0, "too_close_to_tell": 1}}, "DD-r²SCAN against HSE06": {"on_each_member's_sign": {"agree": 2, "disagree": 0}, "on_each_pair's_order": {"agree": 0, "disagree": 0, "too_close_to_tell": 1}, "mean_difference": -0.75, "mean_absolute_difference_as_percent_of_the_mean_size": 9.3, "mean_absolute_difference_in_changes_between_members_as_percent_of_their_mean_size": 37.5}, "r²SCAN against HSE06": {"on_each_member's_sign": {"agree": 2, "disagree": 0}, "on_each_pair's_order": {"agree": 0, "disagree": 0, "too_close_to_tell": 1}, "mean_difference": -1.7, "mean_absolute_difference_as_percent_of_the_mean_size": 21.0, "mean_absolute_difference_in_changes_between_members_as_percent_of_their_mean_size": 50.0}}}]}